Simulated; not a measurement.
{"formula": "Zr3Ni2Cu4", "space_group": "P-62m", "property": "magnetic ground state among collinear orders", "method": {"name": "r²SCAN", "program": "dft", "known_error": "On metals of V to Ni other than oxides and halides in our tests, it told rightly whether a magnet has a net moment or is an antiferromagnet in 82 of 96, made strong magnets' net moments 14% too large on average, and gave moments to 13 of 22 that have no magnetic order. Its competing phases and elements may have used any of our builds. Put on one zero, their energies agreed within 0.13 meV per atom in nine of ten, but about one magnetic run in fifty ended in another state."}, "values": {"magnetic_order": "none", "kind_of_order_is_decided_in_this_method": true, "net_moment_μB_per_formula_unit": 0.0}, "structure": {"cell": {"a": 6.795, "c": 3.36}, "sites": [["Zr", "3f", 0.4096, 0, 0], ["Ni", "2d", "1/3", "2/3", 0.5], ["Cu", "1a", 0, 0, 0], ["Cu", "3g", 0.7414, 0, 0.5]], "relaxed_in": "r²SCAN", "starting_structure": "a guess, made by putting other elements into another crystal's structure, and relaxing or resizing it with learned potentials"}, "ground_state": {"method": "r²SCAN", "program": "dft", "energy_above_hull_meV_per_atom": 6}, "notes_on_the_results": {"notes": ["No lower state came from starting with parallel or opposed spins."]}}